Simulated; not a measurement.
{"material": "I-42d AgGaTe₂(101) on Pna2₁ MgGeN₂(010)", "family": "junctions of semiconductors and insulators", "design": {"substrate": "MgGeN2", "film": "AgGaTe2", "fit": 1}, "method": "One abrupt interface between two stoichiometric slabs in vacuum, at 0 K, with the film strained to the substrate. Indices are on the axes of each space group's standard setting. Each crystal was relaxed beforehand in r²SCAN+rVV10 in VASP. The learned potential PET-MAD ranked its faces and endings, and with D3 chose the arrangement, and but for magnetic metals and some other magnets set the film's thinning and inner displacements and each slab's far face, which DFT holds as they are. r²SCAN+rVV10 in our DFT code (PAW, 480 eV, dipole correction) relaxed up to 6 Å on each side of the interface, and the same atoms of each slab alone, for up to three pairs of endings. The values are those of the pair with the highest work of separation less the cost of its two cuts, which is the potential's less what the bare slabs gain in DFT. Band edges are those of the unstrained bulk crystals in HSE06, plus any spin–orbit shift from r²SCAN in VASP, lined up by the atoms' potentials in each slab's middle, and followed to the interface along any field there.", "check_against_measurements": {"summary": "The valence offsets were compared with published measurements on 103 pairs, whatever face was measured, and the conduction offsets on 40, many of them derived from measured gaps. They were 0.91 and 0.93 eV off (root mean square). Half of the valence offsets were within 0.38 eV, but 19 missed by over 1 eV, and the worst by 3.9 eV. Sorted afterwards, those with a face that is said to be made neutral by a partly filled plane, or with a warning of a field, did no better than predicting no change, and those with a gap of over 6 eV were about 1.2 eV off. The work and the dipole are unchecked. About a fifth of the library was added after this comparison: most of its magnets, ordered alloys and semimetals, every crystal of over 24 atoms, and those with Pr, Nd or a noble gas.", "properties": {"valence offset": {"bar": "missed, with a mean error in a change of 0.92 eV, against a bar of 0.35 and 1.76 for predicting no change", "least_change_taken_as_resolved": "0.95 eV"}, "conduction offset": {"bar": "missed, with a mean error in a change of 0.70 eV, against a bar of 0.35 and 1.42 for predicting no change", "least_change_taken_as_resolved": "0.95 eV"}}}, "known_limit": "Our DFT code often warns that a k-mesh, which is shifted off Γ, lacks the crystal's symmetry. For 107 bulk crystals with that warning, the HSE06 gaps were within 0.1 eV of VASP's. Its effect on the slabs is untested.", "warnings": ["Nothing tests how far the two crystals would react in time, or whether this interface could be grown. Other faces, endings or oxygen contents can give very different values."], "caution": "Some of these results are doubtful; see the notes after them.", "substrate": {"formula": "MgGeN2", "space_group": "Pna2_1", "lattice_lengths_A": [5.491, 6.593, 5.162], "face": "(010)", "cells_in_the_ending": 1, "outer_planes_before_relaxing": "MgGeN₂, MgGeN₂ at 1.8 Å", "on_the_relaxed_bare_face": "each element's outermost atom lies at a depth of 0.0 Å for N, 0.1 Å for Mg and 0.4 Å for Ge", "hse06_gap_eV": 4.17, "r2scan_rvv10_gap_without_spin_orbit_coupling_eV": 3.33, "spin_orbit_coupling_included": true, "bare_ionisation_energy_eV": 6.5, "bare_electron_affinity_eV": 2.33}, "film": {"formula": "AgGaTe2", "space_group": "I-42d", "lattice_lengths_A": [6.32, 6.32, 12.068], "face": "(101)", "cells_in_the_ending": 1, "outer_planes_before_relaxing": "Te, Ga at 0.6 Å, Te at 1.3 Å, Ga at 2.0 Å", "on_the_relaxed_bare_face": "each element's outermost atom lies at a depth of 0.0 Å for Te, 1.2 Å for Ga and 3.2 Å for Ag", "note": "The lattice lengths are the unstrained crystal's, and the bare levels the strained film's.", "hse06_gap_eV": 1.06, "r2scan_rvv10_gap_without_spin_orbit_coupling_eV": 0.77, "spin_orbit_coupling_included": true, "bare_ionisation_energy_eV": 5.21, "bare_electron_affinity_eV": 4.16}, "fit": "2 cells of AgGaTe₂(101) on 3 of MgGeN₂(010), with [1-1-1] along [101], in 85.0 Å² and 208 atoms; the film is strained by +3.4% and −4.5% in the plane and +1.2% along its normal", "values": {"valence_offset_eV": 1.91, "conduction_offset_eV": -1.2, "work_of_separation_J_per_m2": 1.06, "shortest_distance_across_A": 1.93, "interface_dipole_eV": 0.62, "alignment": "straddling (type I), with the lower conduction edge in AgGaTe₂ and the higher valence edge in AgGaTe₂"}, "standard_errors": {}, "definitions": {"valence_offset_eV": "The film's valence edge less the substrate's.", "conduction_offset_eV": "The film's conduction edge less the substrate's.", "work_of_separation_J_per_m2": "The energy to part the interface into two relaxed slabs, with the film still strained.", "shortest_distance_across_A": "The shortest distance between an atom of the substrate and one of the film.", "interface_dipole_eV": "How far joining raises the film's levels against the substrate's, from where a common vacuum level puts them."}, "search": ["the learned potential PET-MAD, with D3's dispersion, relaxed 64 placings of 4 pairs of endings, and has a work of separation of 1.02 J/m² for this one", "MgGeN₂ ends, before relaxing and in one cell of its face, in MgGeN₂, MgGeN₂ at 1.8 Å", "AgGaTe₂ ends, before relaxing and in one cell of its face, in Te, Ga at 0.6 Å, Te at 1.3 Å, Ga at 2.0 Å"], "other_endings": ["in the same DFT with MgGeN₂ ending in another arrangement of the same planes, which ranks 0.22 J/m² behind: valence offset +1.58 eV, conduction offset −1.53 eV, dipole +0.26 eV and work of separation 0.73 J/m², with a bare ionisation energy of 6.53 eV for MgGeN₂ and Ga–N nearest across (its joined cell's furthest atom, of Ga, moved 1.30 Å; less sure, for a rearranged joined cell and the start of a reaction or of mixing)", "in the same DFT with MgGeN₂ ending in another arrangement of the same planes and AgGaTe₂ ending in Ag, Te at 0.7 Å, Ag at 1.4 Å, Te at 2.2 Å, which ranks 0.39 J/m² behind: valence offset +1.75 eV, conduction offset −1.36 eV, dipole +0.31 eV and work of separation 0.58 J/m², with a bare ionisation energy of 6.53 eV for MgGeN₂, a bare ionisation energy of 5.09 eV for AgGaTe₂ and Ag–N nearest across (its joined cell's furthest atom, of Ag, moved 2.60 Å; less sure, for a rearranged joined cell and a rearranged bare slab)"], "bonding": "shortest distance across 1.93 Å (Ga–N, the film's atom first); contacts within 1.17 times their covalent radii and 0.7 Å of both atoms' shortest: Ga–N 2.4 per nm² at 1.93–1.94 Å, Te–N 1.2 per nm² at 2.11 Å, Ga–Ge 1.2 per nm² at 2.41 Å, Te–Ge 1.2 per nm² at 2.58 Å, Te–Mg 2.4 per nm² at 2.80–2.85 Å", "structure": {"cell_A": [[5.162, 5.491, 0.0], [-10.324, 5.491, 0.0], [0.0, 0.0, 56.0]], "symbols": "N Mg Ge N N Ge Mg N N Mg Ge N N Ge Mg N N Mg Ge N N Ge Mg N N Mg Ge N N Ge Mg N N Mg Ge N N Ge Mg N N Mg Ge N N Ge Mg N N Mg Ge N N Ge Mg N N Mg Ge N N Ge Mg N N Mg Ge N N Ge Mg N N Mg Ge N N Ge Mg N N Mg Ge N N Ge Mg N N Mg Ge N N Ge Mg N N Mg Ge N N Ge Mg N N Mg Ge N N Ge Mg N N Mg Ge N N Ge Mg N N Mg Ge N N Ge Mg N N Mg Ge N N Ge Mg N N Mg Ge N N Ge Mg N Ag Te Ag Te Ga Te Ga Te Ag Te Ag Te Ga Te Ga Te Ag Te Ag Te Ga Te Ga Te Ag Te Ag Te Ga Te Ga Te Ag Te Ag Te Ga Te Ga Te Ag Te Ag Te Ga Te Ga Te Ag Te Ag Te Ga Te Ga Te Ag Te Ag Te Ga Te Ga Te", "substrate_atoms": 144, "positions_from_the_learned_potential_A": [[-4.5, 8.56, 7.36], [-5.22, 4.94, 7.51], [-2.83, 8.81, 7.78], [-7.23, 4.95, 7.65], [-2.08, 7.68, 9.02], [-2.63, 5.91, 9.13], [-0.02, 7.76, 9.11], [-4.48, 5.82, 9.25], [-7.06, 5.18, 10.67], [-2.58, 8.71, 10.81], [-5.2, 5.09, 10.8], [-4.68, 8.79, 10.91], [-4.67, 6.04, 12.32], [-0.04, 7.83, 12.43], [-2.58, 5.96, 12.45], [-1.9, 7.91, 12.56], [-4.48, 8.57, 13.97], [-5.16, 5.02, 14.07], [-2.62, 8.64, 14.09], [-7.25, 4.94, 14.21], [-2.09, 7.69, 15.61], [-2.62, 5.9, 15.73], [-0.0, 7.77, 15.75], [-4.48, 5.82, 15.85], [-7.06, 5.16, 17.27], [-2.58, 8.7, 17.37], [-5.2, 5.09, 17.39], [-4.67, 8.79, 17.5], [-4.67, 6.04, 18.91], [-0.04, 7.83, 19.03], [-2.58, 5.96, 19.04], [-1.9, 7.91, 19.15], [-4.48, 8.57, 20.56], [-5.16, 5.02, 20.67], [-2.62, 8.64, 20.69], [-7.26, 4.93, 20.81], [-2.11, 7.7, 22.24], [-2.63, 5.9, 22.32], [-0.0, 7.79, 22.3], [-4.48, 5.81, 22.43], [-7.07, 5.12, 23.87], [-2.67, 8.69, 24.03], [-5.22, 5.14, 23.98], [-4.76, 8.8, 24.12], [-4.68, 6.14, 25.41], [-0.13, 7.65, 25.29], [-2.68, 5.96, 25.64], [-1.81, 7.88, 25.86], [0.66, 3.07, 7.36], [-5.22, 10.43, 7.51], [2.33, 3.32, 7.78], [3.09, 4.95, 7.65], [-7.24, 7.68, 9.02], [-7.79, 5.91, 9.13], [-5.18, 7.76, 9.11], [-9.64, 5.82, 9.25], [3.26, 5.18, 10.67], [2.58, 3.22, 10.81], [-5.2, 10.58, 10.8], [0.48, 3.3, 10.91], [0.49, 0.55, 12.32], [-5.2, 7.83, 12.43], [-7.74, 5.96, 12.45], [-7.06, 7.91, 12.56], [0.68, 3.08, 13.97], [-5.16, 10.51, 14.07], [2.54, 3.15, 14.09], [3.07, 4.94, 14.21], [-7.25, 7.69, 15.61], [-7.78, 5.9, 15.73], [-5.16, 7.77, 15.75], [-9.64, 5.82, 15.85], [3.26, 5.16, 17.27], [2.58, 3.21, 17.37], [-5.2, 10.58, 17.39], [0.49, 3.3, 17.5], [0.49, 0.55, 18.91], [-5.2, 7.83, 19.03], [-7.74, 5.96, 19.04], [-7.06, 7.91, 19.15], [0.68, 3.08, 20.56], [-5.16, 10.51, 20.67], [2.54, 3.15, 20.69], [3.06, 4.94, 20.82], [-7.26, 7.67, 22.2], [-7.8, 5.88, 22.33], [-5.17, 7.76, 22.33], [-9.64, 5.8, 22.43], [3.24, 5.19, 23.88], [2.56, 3.23, 23.95], [-5.23, 10.6, 23.99], [0.47, 3.3, 24.02], [-9.83, 6.01, 25.46], [-5.38, 7.81, 25.57], [-7.79, 5.91, 25.64], [-7.21, 7.87, 25.79], [-4.5, 3.07, 7.36], [-0.06, 4.94, 7.51], [-2.83, 3.32, 7.78], [-2.07, 4.95, 7.65], [-2.08, 2.19, 9.02], [2.53, 5.91, 9.13], [-0.02, 2.27, 9.11], [0.68, 5.82, 9.25], [-1.9, 5.18, 10.67], [-2.58, 3.22, 10.81], [-0.04, 5.09, 10.8], [-4.68, 3.3, 10.91], [0.49, 6.04, 12.32], [-0.04, 2.34, 12.43], [2.58, 5.96, 12.45], [-1.9, 2.42, 12.56], [-4.48, 3.08, 13.97], [-0.0, 5.02, 14.07], [-2.62, 3.15, 14.09], [-2.09, 4.94, 14.21], [-2.09, 2.2, 15.61], [2.54, 5.9, 15.73], [-0.0, 2.28, 15.75], [0.68, 5.82, 15.85], [-1.9, 5.16, 17.27], [-2.58, 3.21, 17.37], [-0.04, 5.09, 17.39], [-4.67, 3.3, 17.5], [0.49, 6.04, 18.91], [-0.04, 2.34, 19.03], [2.58, 5.96, 19.04], [-1.9, 2.42, 19.15], [-4.48, 3.08, 20.56], [-0.0, 5.02, 20.67], [-2.62, 3.15, 20.69], [-2.1, 4.94, 20.81], [-2.1, 2.2, 22.21], [2.53, 5.91, 22.32], [-0.01, 2.25, 22.31], [0.68, 5.85, 22.41], [-1.88, 5.21, 23.87], [-2.5, 3.23, 23.99], [-0.02, 5.07, 23.94], [-4.62, 3.35, 24.12], [0.63, 6.07, 25.39], [0.07, 2.31, 25.59], [2.66, 6.06, 25.69], [-1.79, 2.47, 25.8], [-8.53, 5.83, 47.88], [-0.4, 1.56, 48.64], [4.19, 4.83, 47.21], [1.33, 4.76, 46.74], [-0.08, 2.55, 46.25], [-5.17, 8.56, 45.4], [-6.6, 6.44, 44.72], [1.21, 1.52, 44.16], [-5.37, 10.3, 43.28], [2.34, 5.4, 42.61], [1.02, 3.09, 41.86], [-4.16, 9.13, 41.1], [2.3, 6.93, 40.47], [-7.95, 7.4, 39.77], [-9.35, 5.29, 39.05], [3.61, 5.83, 38.47], [2.17, 3.63, 37.61], [-0.44, 4.21, 36.94], [-1.76, 1.91, 36.2], [-6.94, 7.95, 35.43], [-8.22, 5.75, 34.81], [-0.41, 0.73, 34.11], [3.36, 4.11, 33.39], [0.84, 4.65, 32.8], [-0.59, 2.43, 31.87], [-5.69, 8.66, 31.34], [-7.17, 6.39, 30.71], [0.8, 1.67, 29.55], [-5.64, 10.45, 29.36], [2.29, 5.22, 28.38], [1.82, 2.97, 27.11], [-4.57, 8.53, 27.91], [-0.79, 5.83, 47.88], [-2.98, 7.05, 48.64], [-3.56, 4.83, 47.21], [-6.41, 4.76, 46.74], [-2.66, 8.04, 46.25], [-2.59, 3.07, 45.4], [1.14, 6.44, 44.72], [-1.37, 7.01, 44.16], [-2.79, 4.81, 43.28], [-5.41, 5.4, 42.61], [-1.56, 8.58, 41.86], [-1.58, 3.64, 41.1], [-5.44, 6.93, 40.47], [-0.21, 7.4, 39.77], [-1.6, 5.29, 39.05], [-4.13, 5.83, 38.47], [-5.57, 3.63, 37.61], [-3.02, 9.7, 36.94], [-4.34, 7.4, 36.2], [-4.36, 2.46, 35.43], [-0.47, 5.75, 34.81], [-2.99, 6.22, 34.11], [-4.38, 4.11, 33.39], [-6.91, 4.65, 32.8], [-3.07, 7.87, 31.86], [-3.28, 2.99, 31.25], [0.66, 6.09, 30.47], [-1.93, 6.52, 29.7], [-3.66, 4.49, 29.13], [-6.12, 5.08, 28.44], [-1.99, 8.3, 27.74], [-1.84, 3.94, 27.35]], "relaxed_positions_A": [[-4.5, 8.56, 7.36], [-5.22, 4.94, 7.51], [-2.83, 8.81, 7.78], [-7.23, 4.95, 7.65], [-2.08, 7.68, 9.02], [-2.63, 5.91, 9.13], [-0.02, 7.76, 9.11], [-4.48, 5.82, 9.25], [-7.06, 5.18, 10.67], [-2.58, 8.71, 10.81], [-5.2, 5.09, 10.8], [-4.68, 8.79, 10.91], [-4.67, 6.04, 12.32], [-0.04, 7.83, 12.43], [-2.58, 5.96, 12.45], [-1.9, 7.91, 12.56], [-4.48, 8.57, 13.97], [-5.16, 5.02, 14.07], [-2.62, 8.64, 14.09], [-7.25, 4.94, 14.21], [-2.09, 7.69, 15.61], [-2.62, 5.9, 15.73], [-0.0, 7.77, 15.75], [-4.48, 5.82, 15.85], [-7.06, 5.16, 17.27], [-2.58, 8.7, 17.37], [-5.2, 5.09, 17.39], [-4.67, 8.79, 17.5], [-4.67, 6.04, 18.91], [-0.04, 7.83, 19.03], [-2.58, 5.96, 19.04], [-1.9, 7.91, 19.15], [-4.48, 8.57, 20.56], [-5.16, 5.02, 20.67], [-2.62, 8.64, 20.69], [-7.25, 4.94, 20.81], [-2.11, 7.7, 22.24], [-2.63, 5.9, 22.33], [-0.0, 7.79, 22.31], [-4.49, 5.81, 22.42], [-7.08, 5.12, 23.87], [-2.67, 8.69, 24.04], [-5.22, 5.14, 23.99], [-4.75, 8.8, 24.13], [-4.67, 6.15, 25.41], [-0.11, 7.67, 25.32], [-2.67, 5.97, 25.66], [-1.81, 7.89, 25.87], [0.66, 3.07, 7.36], [-5.22, 10.43, 7.51], [2.33, 3.32, 7.78], [3.09, 4.95, 7.65], [-7.24, 7.68, 9.02], [-7.79, 5.91, 9.13], [-5.18, 7.76, 9.11], [-9.64, 5.82, 9.25], [3.26, 5.18, 10.67], [2.58, 3.22, 10.81], [-5.2, 10.58, 10.8], [0.48, 3.3, 10.91], [0.49, 0.55, 12.32], [-5.2, 7.83, 12.43], [-7.74, 5.96, 12.45], [-7.06, 7.91, 12.56], [0.68, 3.08, 13.97], [-5.16, 10.51, 14.07], [2.54, 3.15, 14.09], [3.07, 4.94, 14.21], [-7.25, 7.69, 15.61], [-7.78, 5.9, 15.73], [-5.16, 7.77, 15.75], [-9.64, 5.82, 15.85], [3.26, 5.16, 17.27], [2.58, 3.21, 17.37], [-5.2, 10.58, 17.39], [0.49, 3.3, 17.5], [0.49, 0.55, 18.91], [-5.2, 7.83, 19.03], [-7.74, 5.96, 19.04], [-7.06, 7.91, 19.15], [0.68, 3.08, 20.56], [-5.16, 10.51, 20.67], [2.54, 3.15, 20.69], [3.07, 4.94, 20.81], [-7.26, 7.67, 22.21], [-7.8, 5.88, 22.33], [-5.17, 7.77, 22.34], [-9.65, 5.8, 22.43], [3.24, 5.2, 23.88], [2.56, 3.23, 23.96], [-5.23, 10.6, 23.99], [0.47, 3.31, 24.02], [-9.83, 6.02, 25.45], [-5.38, 7.82, 25.58], [-7.8, 5.92, 25.64], [-7.2, 7.87, 25.79], [-4.5, 3.07, 7.36], [-0.06, 4.94, 7.51], [-2.83, 3.32, 7.78], [-2.07, 4.95, 7.65], [-2.08, 2.19, 9.02], [2.53, 5.91, 9.13], [-0.02, 2.27, 9.11], [0.68, 5.82, 9.25], [-1.9, 5.18, 10.67], [-2.58, 3.22, 10.81], [-0.04, 5.09, 10.8], [-4.68, 3.3, 10.91], [0.49, 6.04, 12.32], [-0.04, 2.34, 12.43], [2.58, 5.96, 12.45], [-1.9, 2.42, 12.56], [-4.48, 3.08, 13.97], [-0.0, 5.02, 14.07], [-2.62, 3.15, 14.09], [-2.09, 4.94, 14.21], [-2.09, 2.2, 15.61], [2.54, 5.9, 15.73], [-0.0, 2.28, 15.75], [0.68, 5.82, 15.85], [-1.9, 5.16, 17.27], [-2.58, 3.21, 17.37], [-0.04, 5.09, 17.39], [-4.67, 3.3, 17.5], [0.49, 6.04, 18.91], [-0.04, 2.34, 19.03], [2.58, 5.96, 19.04], [-1.9, 2.42, 19.15], [-4.48, 3.08, 20.56], [-0.0, 5.02, 20.67], [-2.62, 3.15, 20.69], [-2.1, 4.94, 20.81], [-2.1, 2.2, 22.21], [2.53, 5.91, 22.33], [-0.01, 2.26, 22.32], [0.67, 5.85, 22.41], [-1.89, 5.21, 23.88], [-2.5, 3.24, 24.01], [-0.02, 5.08, 23.95], [-4.61, 3.36, 24.13], [0.63, 6.07, 25.39], [0.08, 2.32, 25.6], [2.66, 6.07, 25.7], [-1.79, 2.49, 25.81], [-8.52, 5.81, 47.89], [-0.38, 1.54, 48.64], [4.2, 4.81, 47.22], [1.35, 4.74, 46.74], [-0.07, 2.53, 46.25], [-5.16, 8.54, 45.41], [-6.59, 6.42, 44.72], [1.22, 1.5, 44.17], [-5.36, 10.28, 43.29], [2.35, 5.38, 42.62], [1.03, 3.07, 41.87], [-4.15, 9.11, 41.1], [2.32, 6.91, 40.48], [-7.94, 7.38, 39.78], [-9.33, 5.27, 39.06], [3.63, 5.81, 38.47], [2.19, 3.61, 37.62], [-0.43, 4.19, 36.95], [-1.75, 1.89, 36.21], [-6.92, 7.93, 35.44], [-8.2, 5.73, 34.81], [-0.39, 0.71, 34.11], [3.38, 4.09, 33.39], [0.85, 4.63, 32.81], [-0.58, 2.41, 31.89], [-5.68, 8.64, 31.33], [-7.16, 6.37, 30.73], [0.83, 1.67, 29.56], [-5.62, 10.45, 29.36], [2.31, 5.21, 28.39], [1.83, 2.96, 27.13], [-4.57, 8.49, 27.94], [-0.77, 5.81, 47.89], [-2.97, 7.03, 48.64], [-3.54, 4.81, 47.22], [-6.4, 4.74, 46.74], [-2.65, 8.02, 46.25], [-2.58, 3.05, 45.41], [1.16, 6.42, 44.72], [-1.36, 6.99, 44.17], [-2.78, 4.79, 43.29], [-5.39, 5.38, 42.62], [-1.55, 8.56, 41.87], [-1.57, 3.62, 41.1], [-5.42, 6.91, 40.48], [-0.2, 7.38, 39.78], [-1.59, 5.27, 39.06], [-4.12, 5.81, 38.47], [-5.56, 3.61, 37.62], [-3.01, 9.68, 36.95], [-4.33, 7.38, 36.21], [-4.34, 2.44, 35.44], [-0.46, 5.73, 34.81], [-2.97, 6.2, 34.11], [-4.37, 4.09, 33.39], [-6.89, 4.63, 32.81], [-3.06, 7.84, 31.87], [-3.27, 2.97, 31.27], [0.66, 6.08, 30.49], [-1.92, 6.5, 29.68], [-3.65, 4.46, 29.14], [-6.09, 5.05, 28.46], [-1.99, 8.3, 27.74], [-1.8, 3.93, 27.36]], "largest_force_eV_per_A": 0.059}, "notes_on_the_results": {"warnings": ["The joined cell has rearranged, moving an atom of Ga in AgGaTe₂ by 1.4 Å, and another search could end elsewhere.", "The crystals have begun to react or mix, and the values include that. These atoms have lost at least half of their shortest bonds to their own crystal, and are bonded to the other: 1 Te of AgGaTe₂ (from Ga to N)."]}, "run_times": ["structure search with the learned potential PET-MAD and D3 (208 atoms): 639 s on 16 vCPUs (AMD EPYC).", "r²SCAN+rVV10 potentials and edges of a bulk crystal in our DFT code, 2 runs (8 to 16 atoms): 8 to 9 s each on 16 vCPUs (AMD EPYC).", "HSE06 band edges of a bulk crystal in our DFT code, 2 runs (8 to 16 atoms): 13 to 14 s each on 16 vCPUs (AMD EPYC).", "r²SCAN+rVV10 relaxation of a slab in our DFT code, 7 runs (64 to 208 atoms): 62 to 769 s each on 16 vCPUs (AMD EPYC, Intel Xeon).", "r²SCAN+rVV10 single point of a slab in our DFT code, 7 runs (64 to 208 atoms): 104 to 528 s each on 16 vCPUs (AMD EPYC, Intel Xeon)."]}